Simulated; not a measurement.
{"property": "nucleation of a metal on a surface: a small cluster, flat against heaped", "metal": "Al", "atoms": 3, "substrate": "monolayer h-BN", "series": ["Al clusters on monolayer h-BN, by the number of atoms", "Clusters of 3 atoms on monolayer h-BN, by the metal", "Clusters of 3 Al atoms, by the substrate"], "slab": "It's one free-standing layer. Its cell has 50 atoms.", "method": "Plane-wave PAW DFT, with a dipole correction, a 2×2 k-mesh and 0.03 eV of Gaussian smearing, from which the energies are extrapolated to none. r²SCAN+rVV10 (cutoff 510 eV) chose the structures. PBEsol (510 eV) and rev-vdW-DF2 (510 eV) relaxed those again wherever they give a value, with no wider search. Each of these has its own lattice constant. In the DFT code each final energy had a search for lower electronic states with collinear spins, which doesn't try every magnetic order. There is no spin–orbit, zero-point or thermal term, and no vibrations were calculated. The free atom is in each method's lowest state, which needn't be the real atom's.", "search": "The learned potentials PET-MAD-S v1.6.0 and PET-OMat-S v1.0.0 (with D3) and a third one relaxed 370 random, grown and altered starts, and any that split or came within 4.3 Å of its periodic image was dropped. r²SCAN+rVV10 at 450 eV on a 1×1 k-mesh shifted off Γ began to relax 17 of their low structures, and went on with 8, of which 5 had the full settings. A potential also chose some of the relaxations' steps, but every structure here ends on DFT's own forces (at most 0.06 eV/Å, or 0.08 in the other relaxed methods).", "definitions": "A cluster is heaped if an atom sits on top of others, or stands over 1.2 Å above one and clearly further from the slab, so an upright one counts. Any other is called flat, and can be tilted, puckered or even three-dimensional. Either may be a saddle. One under which a bond of the slab has parted counts apart, as reacted. Reactions, alloying and defects weren't searched for. But for their difference, the energies are of the lower of flat and heaped, and a positive binding is a gain.", "known_errors": "This method missed our own marks against measurements. In r²SCAN+rVV10, dimers' binding on metals had a median error of 47% (0.09 eV; always guessing the measured median gives 34%), too strong in 6 of 14, with the right sign in 10 of 11 changes over 0.1 eV. Lone atoms' binding, nearly all on metals, had a median error of 26% (0.53 eV; always guessing the measured median gives 15%), too strong in 21 of 26, with the right sign in 48 of 62 changes over 0.1 eV. Whether the flat cluster of six is the lower gave the observed wetting in 50 of 59 pairs, and wrongly said 'wets' in 9 and 'does not wet' in 0, while guessing that metals alone are wetted gets 50. No nitride, silica or passivated face was among these. A search of twice the effort from another seed, on 25 random pairs of this sort, ended over 0.1 eV lower for 8 of 129 structures and as much higher for 1 (by at most 1.2 eV, or 11% of that one's binding against free atoms). It found 6 forms that the first hadn't, and missed 3. With a denser mesh (and a metal one layer thicker) or a wider sheet, the binding per atom of 12 clusters of four against free atoms moved by at most 0.09 eV (2%). Heaped less flat moved by at most 0.11 eV (10% of its mean size), but for one case whose new search missed the lowest heap, by 2.0 eV.", "energies_eV": {"heaped less flat, for the whole cluster (positive if flat is lower)": {"r²SCAN+rVV10": -0.05, "PBEsol": -0.13, "rev-vdW-DF2": -0.05}, "binding per atom, against lone adatoms": {"r²SCAN+rVV10": 1.23, "PBEsol": 1.21, "rev-vdW-DF2": 1.08}, "binding of the last atom, against a lone adatom": {"r²SCAN+rVV10": 2.12, "PBEsol": 2.11, "rev-vdW-DF2": 1.81}, "energy per atom over the bulk metal": {"r²SCAN+rVV10": 2.22, "PBEsol": 2.24, "rev-vdW-DF2": 1.95}, "binding per atom, against free atoms": {"r²SCAN+rVV10": 1.52, "PBEsol": 1.57, "rev-vdW-DF2": 1.4}}, "agreement_on_the_sign": {"heaped less flat, for the whole cluster (positive if flat is lower)": "too close to tell, as a value is within 0.05 eV of zero", "binding per atom, against lone adatoms": "all 3 methods agree"}, "structures_in_r²SCAN+rVV10": {"surface_cell_ang": [[12.5, 0.0], [6.25, 10.82]], "flat": {"shape": "planar", "raised_atoms": 0, "distances_between_neighbours_ang": [2.5, 2.52, 2.53], "each_atom's_nearest_in_the_slab_ang": ["N 3.83", "N 3.86", "N 3.82"], "heights_over_the_clean_slab's_highest_atom_but_H_ang": [3.74, 3.78, 3.73], "largest_move_of_a_slab_atom_but_H_ang": 0.07, "bader_charge_e": 0.08, "atoms'_Hirshfeld_moments_muB": [0.3, 0.3, 0.3], "moment_of_the_cell_muB": 1.0, "highest_filled_and_lowest_empty_level_on_the_mesh_from_the_vacuum_eV": [-4.52, -3.6], "binding_within_the_cluster_lifted_off_and_frozen_eV": 4.2, "binding_of_that_frozen_cluster_to_the_slab_eV": 0.33, "distance_to_its_periodic_image_ang": 10.1, "atoms_from_its_middle_ang": ["Al 1.05 1.03 -0.01", "Al -1.40 0.38 0.03", "Al 0.35 -1.40 -0.02"], "nearest_slab_atoms_ang": ["N 0.01 -1.51 -3.82", "N 1.26 0.65 -3.81", "N -1.24 0.66 -3.82", "B 1.26 2.10 -3.78", "B 1.26 -2.23 -3.78", "B -2.49 -0.07 -3.78", "B 0.01 -0.07 -3.81", "B -1.24 -2.23 -3.78", "B -1.24 2.10 -3.78", "B 2.51 -0.07 -3.78", "N 0.01 2.82 -3.77"]}, "heaped": {"shape": "planar", "raised_atoms": 1, "distances_between_neighbours_ang": [2.49, 2.49, 2.56], "each_atom's_nearest_in_the_slab_ang": ["N 3.23", "B 5.43", "N 3.23"], "heights_over_the_clean_slab's_highest_atom_but_H_ang": [3.21, 5.35, 3.21], "largest_move_of_a_slab_atom_but_H_ang": 0.03, "bader_charge_e": 0.05, "atoms'_Hirshfeld_moments_muB": [0.3, 0.2, 0.3], "moment_of_the_cell_muB": 1.0, "highest_filled_and_lowest_empty_level_on_the_mesh_from_the_vacuum_eV": [-4.32, -3.31], "binding_within_the_cluster_lifted_off_and_frozen_eV": 4.19, "binding_of_that_frozen_cluster_to_the_slab_eV": 0.38, "distance_to_its_periodic_image_ang": 9.9, "atoms_from_its_middle_ang": ["Al -0.66 1.10 -0.71", "Al 0.00 0.00 1.43", "Al 0.66 -1.10 -0.72"], "nearest_slab_atoms_ang": ["N 0.61 -1.09 -3.94", "N -0.64 1.07 -3.95", "B 1.86 -1.81 -3.94", "B -0.64 2.52 -3.94", "B -1.90 0.35 -3.95", "B 0.61 0.36 -3.96", "B -0.65 -1.81 -3.94"]}}, "lone_adatom": {"binding_against_the_free_atom_eV": {"r²SCAN+rVV10": 0.3, "PBEsol": 0.36, "rev-vdW-DF2": 0.32}, "in_r²SCAN+rVV10": {"each_atom's_nearest_in_the_slab_ang": ["N 2.65, B 2.99, B 3.01"], "heights_over_the_clean_slab's_highest_atom_but_H_ang": [2.74], "largest_move_of_a_slab_atom_but_H_ang": 0.11, "bader_charge_e": 0.12, "atoms'_Hirshfeld_moments_muB": [0.7], "moment_of_the_cell_muB": 1.0, "highest_filled_and_lowest_empty_level_on_the_mesh_from_the_vacuum_eV": [-3.21, -2.49]}}, "free_atom's_unpaired_electrons": {"r²SCAN+rVV10": 1.0, "PBEsol": 1.0, "rev-vdW-DF2": 1.0, "HSE06+D3(BJ)": 1.0}, "bulk_metal_cohesive_energy_eV": {"r²SCAN+rVV10": 3.74, "PBEsol": 3.81, "rev-vdW-DF2": 3.35}, "clean_slab_in_r²SCAN+rVV10": {"band_edges_from_the_vacuum_on_a_3x3_mesh_through_Gamma_eV": [-6.04, -0.84]}, "other_runs": "Those of the lone adatom, the clean slab and the other references are in this pair's record of two atoms, and each smaller cluster's in its own.", "run_times": ["relaxations with a learned potential, and not DFT, 4 runs (53 atoms): 2 to 14 s each on one shared H100.", "search for a cluster's structures on the learned potential PET-MAD-S v1.6.0 (53 atoms): 206 s on 8 vCPUs (Intel Xeon).", "search for a cluster's structures on the learned potential PET-OMat-S v1.0.0 (53 atoms): 146 s on 8 vCPUs (Intel Xeon).", "r²SCAN+rVV10 points of a first look at a cluster, in the DFT code, 6 runs (53 atoms): 41 to 298 s each on 8 vCPUs (AMD EPYC, Intel Xeon).", "r²SCAN+rVV10 points of a first look at a cluster (first steps chosen on PET-MAD-S v1.6.0, corrected to them), in the DFT code, 5 runs (53 atoms): 78 to 249 s each on 8 vCPUs (AMD EPYC, Intel Xeon).", "r²SCAN+rVV10 points of a first look at a cluster (first steps chosen on PET-OMat-S v1.0.0, corrected to them), in the DFT code, 6 runs (53 atoms): 54 to 131 s each on 8 vCPUs (AMD EPYC, Intel Xeon).", "r²SCAN+rVV10 points that relax a cluster (first steps chosen on PET-MAD-S v1.6.0, corrected to them), in the DFT code, 3 runs (53 atoms): 64 to 132 s each on 8 vCPUs (AMD EPYC, Intel Xeon).", "r²SCAN+rVV10 points that relax a cluster (first steps chosen on PET-OMat-S v1.0.0, corrected to them), in the DFT code, 2 runs (53 atoms): 155 to 175 s each on 8 vCPUs (AMD EPYC).", "r²SCAN+rVV10 points that relax a cluster, with the search for lower states (first steps chosen on PET-MAD-S v1.6.0, corrected to them), in the DFT code, 3 runs (53 atoms): 432 to 817 s each on 16 vCPUs (AMD EPYC, Intel Xeon).", "r²SCAN+rVV10 points that relax a cluster, with the search for lower states, in the DFT code (53 atoms): 180 s on 16 vCPUs (AMD EPYC).", "r²SCAN+rVV10 points that relax a cluster, with the search for lower states (first steps chosen on PET-OMat-S v1.0.0, corrected to them), in the DFT code (53 atoms): 207 s on 16 vCPUs (AMD EPYC).", "PBEsol points that relax a cluster, with the search for lower states (first steps chosen on PET-MAD-S v1.6.0, corrected to them), in the DFT code (53 atoms): 108 s on 16 vCPUs (AMD EPYC 9755).", "rev-vdW-DF2 points that relax a cluster, with the search for lower states (first steps chosen on PET-MAD-S v1.6.0, corrected to them), in the DFT code (53 atoms): 145 s on 16 vCPUs (Intel Xeon).", "r²SCAN+rVV10 single points of a cluster lifted off its slab, with the search for lower states, in the DFT code, 2 runs (3 atoms): 261 to 324 s each on 8 vCPUs (AMD EPYC 9755).", "PBEsol points that relax a cluster, with the search for lower states, in the DFT code (53 atoms): 133 s on 16 vCPUs (AMD EPYC 9755).", "rev-vdW-DF2 points that relax a cluster, with the search for lower states, in the DFT code (53 atoms): 91 s on 16 vCPUs (AMD EPYC)."]}